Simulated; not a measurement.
{"formula": "FrH2", "space_group": "C2/m", "property": "band gap", "method": {"name": "HSE06, without phonons or spin–orbit coupling, but for the values that name the coupling", "program": "dft", "known_error": "In our tests on 150 semiconductors to which it gave 1 to 4 eV, HSE06 missed the measured gap by 0.3 eV on average, and was up to about 1 eV too narrow in ionic ones."}, "notes": ["HSE06's band edges were sought on its k-mesh, at points where the ground state's bands lie at or near their edges, and where its own levels pointed to a narrower gap. So a place that symmetry doesn't fix is usually taken from those bands, and is only rough.", "The change that spin–orbit coupling makes to the gap is from HSE06 made self-consistent with it.", "In our tests on 16 gaps under 4 eV, HSE06 with the coupling was 0.2 eV narrower than measured on average, and it can be 1 eV narrower in an ionic crystal.", "Coordinates of k are in the reciprocal axes of the conventional cell.", "The remaining notes are on the crystal's structure and ground state.", "Nearly all the compounds of Fr from which the hull is built are copies of like elements' compounds, so a missing competing phase is likelier than usual."], "structure": {"cell": {"a": 8.507, "b": 5.765, "c": 6.403, "beta": 93.86}, "sites": [["Fr", "4i", 0.1695, 0, 0.2556], ["H", "4i", 0.1952, 0, 0.7573], ["H", "4i", 0.4632, 0, 0.9635]], "relaxed_in": "r²SCAN+rVV10", "starting_structure": "a guess, made by putting other elements into another crystal's structure, with its cell estimated from like compounds, by learned potentials and a fit to DFT's volumes"}, "values": {"band_gap_eV": 3.2, "gap_type": "indirect", "valence_top_at": "near k = (0, 0.59, 0.5)", "conduction_bottom_at": "near k = (0.47, 0.35, −0.46)", "least_direct_gap_eV": 3.29, "least_direct_gap_at": "zone-boundary point k = (0.5, 0.5, −0.5)", "band_gap_with_spin_orbit_eV": 3.09, "least_direct_gap_with_spin_orbit_eV": 3.26}, "ground_state": {"method": "r²SCAN+rVV10", "program": "dft", "energy_above_hull_meV_per_atom": 19, "band_gap_eV": 2.49, "band_gap_with_spin_orbit_eV": 2.41, "magnetic_order": "none"}, "run_times": {"this_property": ["HSE06 single point with band energies, 2 runs (6 atoms): 7 s (75 k-points, bands at 4 k-points) and 8 s (30 k-points, bands at 3 k-points) on 16 vCPUs.", "HSE06+SOC single point with band energies (6 atoms, 30 k-points, bands at 3 k-points): 6.4 min on 16 vCPUs (Intel Xeon).", "Together these used 1.8 vCPU-hours."]}}